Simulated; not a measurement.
{"formula": "Ca2Pd3Au9", "space_group": "C222", "property": "orbital make-up of the electronic states", "method": {"name": "r²SCAN, with Löwdin's projections of the states", "program": "our DFT code", "known_error": "In our tests on 61 crystals, our DFT code and VASP agreed within 0.05 eV on a centre and 1 point on a share nine times in ten, but another choice of orbitals often changes a share by 10 to 60% of itself, and typically moves a centre by 0.1 eV, or by 0.3 for an early metal's d and 0.7 for a metal's p."}, "notes": ["Our DFT code projects the states on free atoms' orbitals, made orthogonal by Löwdin's method, and our own script averages over energy, so counts and shares are approximate.", "A shell's centre is the mean energy of the middle 80% of its filled states, over all its element's atoms, and its marks are the means around their 10% and 90% points. Its count includes its share of the bonds, so a formally empty shell has one too.", "Energies are from the Fermi level, and states are counted down to −12 eV. A shell may have gaps between its marks, so its centre is a mean and needn't be a level. Weight in a distant band can pull a mark far out, and the centre too.", "Densities of states are of both spins, and are converged to about 5%, except beside narrow peaks and in dips. Those at the Fermi level are averaged over about 0.1 eV, so beside a steep edge they take in its tail.", "The empty d shell of Ca is projected on for the shares, and not for the counts.", "The d shell of Ca is wide enough to take in part of the neighbours' states, so its weight at the Fermi level can be too high.", "These states are calculated without spin–orbit coupling, which would split Au 5d."], "caution": "Some of these results are doubtful; see the notes after them.", "values": {"filled_shells": {"Pd 4d": {"electrons_per_atom": 9.4, "centre_eV": -2.36, "lower_mark_eV": -5.0, "upper_mark_eV": -0.9}, "Au 5d": {"electrons_per_atom": 9.8, "centre_eV": -4.37, "lower_mark_eV": -5.9, "upper_mark_eV": -2.3}}, "states_at_the_fermi_level_per_eV_per_atom": 0.21, "mean_states_per_eV_per_atom_in_ranges_from_the_fermi_level": {"−1.5 to 0 eV": 0.64, "−0.3 to 0 eV": 0.25, "0 to 0.3 eV": 0.24, "0 to 1.5 eV": 0.37}, "shares_at_the_fermi_level_percent": {"Pd 4d": 23, "Au 5d": 17, "Ca 3d": 7, "the rest": 53}, "states_at_the_fermi_level_per_eV_per_atom_of_its_element": {"Ca 3d": 0.11, "Pd 4d": 0.23, "Au 5d": 0.055}}, "structure": {"cell": {"a": 5.415, "b": 9.856, "c": 9.849}, "sites": [["Ca", "4k", 0.25, 0.25, 0.7484], ["Pd", "2a", 0, 0, 0], ["Pd", "2b", 0, 0.5, 0], ["Pd", "2c", 0.5, 0, 0.5], ["Au", "2d", 0, 0, 0.5], ["Au", "4k", 0.25, 0.25, 0.047], ["Au", "4k", 0.25, 0.25, 0.4458], ["Au", "8l", 0.2476, 0.4496, 0.2464]], "relaxed_in": "r²SCAN", "starting_structure": "a guess, made by putting other elements into another crystal's structure, and relaxing or resizing it with learned potentials"}, "ground_state": {"method": "r²SCAN", "program": "our DFT code", "energy_above_hull_meV_per_atom": 0, "magnetic_order": "none"}, "notes_on_the_results": {"notes": ["Within 1.5 eV of the Fermi level the density of states, per eV and atom and averaged over about 0.1 eV, is highest (1.18) at the lower end of that range. Within 1.5 eV of the Fermi level it is lowest (0.20) at −0.05 eV.", "The rest of the states lies in shells that aren't named, such as most elements' outer s, or in no orbital, as between the atoms. At the Fermi level it is so large that the named shells are a poor description. Most metals' empty p shells aren't projected on, so their neighbours' counts and shares take in part of that weight."]}, "run_times": {"this_property": ["Our DFT code, r²SCAN single point with density of states, 2 runs (14 atoms, 256 k-points, 1,372-point k-mesh for the density of states): 96 s to 2.4 min each on 16 vCPUs.", "Of these, the runs added for the analysis of the shells (methods run: r²SCAN) used 26 vCPU-minutes.", "Of these, the runs added for the analysis of the Fermi level (methods run: r²SCAN) used 38 vCPU-minutes.", "A calculation may also rest on runs that weren't added for it."]}}